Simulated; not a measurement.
{"subject": "Diffusion of O along the Σ3 (110) twist boundary of Mo (bcc)", "series": ["Solutes and the host's own atoms diffusing along the Σ3 (110) twist boundary of Mo (bcc), in which the moving element changes", "Diffusion of O along grain boundaries of Mo (bcc), in which the boundary changes", "Diffusion of O along the Σ3 (110) twist boundary of metals, in which the host changes"], "method": "Plane-wave PAW r²SCAN, at a cutoff of 540 eV, with no spin–orbit coupling, zero-point energy, tunnelling or entropy. The periodic cell has 156 sites and one defect, 9.5 Å from its images. Its size is fixed, as are the atoms at its second boundary, 15.6 Å away on one side and 13.5 Å on the other side. The perfect crystal's cell has 128 sites, and meshes that are about as dense. A learned potential proposed the defect's forms and the hops between them, some of several atoms at once, within about 4.5 Å of the boundary. An optimiser of ours then relaxed on r²SCAN's forces the forms that might be lowest, and the forms and saddles of the lowest routes, aiming at 0.03 eV/Å, on 4 k-points and with a Gaussian smearing of 0.25 eV. Those runs had no spin. Hops in which atoms pass from site to site in a ring round the cell were left out. Each relaxed hop was traced from end to end, in steps that move no atom by more than about 1 Å, so a short one may have no points but its ends and its top. No frequencies were calculated. Each energy is a single point on 23 k-points, with a search for lower electronic states, extrapolated from a smearing of 0.15 eV. There the program solves a few k-points and interpolates to the rest, and the search's trials take a coarser mesh. The other methods are such single points on r²SCAN's deciding structures, on 23 k-points, scaled to their own volume of Mo: PBEsol (510 eV, lengths × 0.9932) and RPBE (510 eV, lengths × 1.008). Lengths, charges and moments are r²SCAN's. A route is a chain of hops that carries O on without end, at least partly along the named direction, and its migration barrier is its highest point over that defect's lowest form. Each activation energy counts from the lowest state in its own cell, so where the boundary binds the mover it can have a higher one than the crystal and still carry more. An activation energy adds the cost of forming that defect from the lowest state of O in the same cell, with the host's atoms taken from or given to the perfect crystal. O was made to travel only as an interstitial.", "known_errors": "In random cases without a gap, a second search, twice as hard and on another potential, changed the easiest direction's value by 0.03 eV on average (2% of the mean value), and by over 0.1 eV in 4 of 32, and the other direction's by 0.02 eV on average (1% of the mean value), and by over 0.1 eV in 3 of 32. In tests, mostly of metals' grain boundaries, a new search in a cell of about twice the area changed the easiest direction's value by 0.15 eV on average (8% of the mean value), and by over 0.1 eV in 7 of 12, and the other direction's by 0.13 eV on average (6% of the mean value), and by over 0.1 eV in 3 of 11. One ordered boundary or interface at 0 K isn't a real one, which is more disordered and has many routes.", "lab_check": "This sort missed its lab check, of activation energies in metals. Differences between guests in one metal were off by 0.41 eV, or 148% of their measured size. Differences between metals' self-diffusion were off by 0.50 eV, or 54% of their measured size. Most guests' measurements are of the triple product, which includes segregation, and were compared with the route's top over the guest in the perfect crystal. The median of three of our higher-energy boundaries stood for a polycrystal. Each was taken in its easiest direction, though a real polycrystal needs the harder ones too.", "clean_boundary": {"method": "r²SCAN", "crystal": "bcc", "sigma": 3, "disorientation_deg": 60.0, "energy_J_m2": 0.673, "excess_volume_A": 0.07, "work_of_separation_J_m2": 5.39, "roomiest_hole_radius_A": 1.93, "roomiest_hole_radius_in_the_bulk_A": 1.76, "repeat_in_coincidence_cells": 1, "found_by": "A search of 2,604 trials on interatomic potentials, ranked by the learned PET-MAD, varied the grains' slide, the boundary's number of atoms and its repeat, at the crystal's composition. r²SCAN relaxed the lowest candidates, and this is the lowest of those that ended soundly, or the simplest that ties with it."}, "doubts": ["Some of these results are doubtful; see the notes after them."], "in_the_perfect_crystal": [{"defect": "O on a site", "searched": {"PET-MAD": {"starts": 5, "forms": 1}, "r²SCAN": {"forms": 1}}, "forms": [{"form": "A", "O": {"neighbours_A": {"Mo": [2.03, 2.18, 2.19, 2.19, 2.19]}, "next_atom_beyond_those_A": 3.43, "Voronoi_volume_A3": 13.4, "from_the_nearest_Mo_site_A": 1.3, "Bader_charge_e": -1.2}, "over_the_lowest_form_eV": {"r²SCAN": 0.0}}], "lowest_form_over_the_lowest_state_of_O_here_eV": {"r²SCAN": 0.33, "PBEsol": 0.28, "RPBE": 0.25}}, {"defect": "O as an interstitial", "searched": {"PET-MAD": {"starts": 22, "forms": 2, "paths": 24}, "r²SCAN": {"forms": 1, "paths": 1, "further_tops_looked_at": 3}}, "forms": [{"form": "A", "O": {"neighbours_A": {"Mo": [1.93, 1.93, 2.19, 2.22, 2.27, 2.31]}, "next_atom_beyond_those_A": 3.49, "Voronoi_volume_A3": 9.8, "Bader_charge_e": -1.29}, "over_the_lowest_form_eV": {"r²SCAN": 0.02}}], "lowest_form_over_the_lowest_state_of_O_here_eV": {"r²SCAN": 0.0, "PBEsol": 0.0, "RPBE": 0.0}, "main_hops": [{"hop": 1, "between_forms": ["A", "A"], "atoms_that_move_A": [["O", 1.63]], "O_at_the_top": {"neighbours_A": {"Mo": [1.95, 1.96, 1.97, 1.97]}, "next_atom_beyond_those_A": 2.86, "Voronoi_volume_A3": 10.2, "Bader_charge_e": -1.24}, "top_over_its_two_ends_eV": {"r²SCAN": [-0.02, -0.02]}, "top_over_the_lowest_form_eV": {"r²SCAN": 0.0}}], "lowest_route_in_any_direction": {"hops_in_a_repeat": 2, "repeat_A": 3.15, "highest_hop": 1, "migration_barrier_eV": {"r²SCAN": 0.02, "PBEsol": 0.07, "RPBE": 0.1}}}], "at_the_boundary": [{"defect": "O on a site", "searched": {"PET-MAD": {"starts": 28, "forms": 12}, "r²SCAN": {"forms": 3}}, "forms": [{"form": "A", "O": {"height_A": 1.13, "neighbours_A": {"Mo": [2.05, 2.13, 2.15, 2.19, 2.2]}, "next_atom_beyond_those_A": 3.4, "Voronoi_volume_A3": 13.1, "from_the_nearest_Mo_site_A": 1.39, "Bader_charge_e": -1.22}, "over_the_lowest_form_eV": {"r²SCAN": 0.0}}, {"form": "B", "O": {"height_A": 0.22, "neighbours_A": {"Mo": [2.09, 2.11, 2.12, 2.21, 2.24]}, "next_atom_beyond_those_A": 3.29, "Voronoi_volume_A3": 13.4, "from_the_nearest_Mo_site_A": 1.31, "Bader_charge_e": -1.21}, "over_the_lowest_form_eV": {"r²SCAN": 0.03}}], "lowest_form_over_the_lowest_state_of_O_here_eV": {"r²SCAN": 1.27, "PBEsol": 1.23, "RPBE": 1.05}}, {"defect": "O as an interstitial", "searched": {"PET-MAD": {"starts": 156, "forms": 44, "paths": 749}, "r²SCAN": {"forms": 8, "paths": 10, "further_tops_looked_at": 9}}, "forms": [{"form": "A", "O": {"height_A": 0.02, "neighbours_A": {"Mo": [2.02, 2.03, 2.1, 2.12, 2.25, 2.26]}, "next_atom_beyond_those_A": 3.3, "Voronoi_volume_A3": 9.7, "Bader_charge_e": -1.29}, "over_the_lowest_form_eV": {"r²SCAN": 0.0}}, {"form": "B", "O": {"height_A": 0.02, "neighbours_A": {"Mo": [2.02, 2.03, 2.1, 2.12, 2.23, 2.28]}, "next_atom_beyond_those_A": 3.31, "Voronoi_volume_A3": 9.7, "Bader_charge_e": -1.29}, "over_the_lowest_form_eV": {"r²SCAN": 0.01}}, {"form": "C", "O": {"height_A": 0.03, "neighbours_A": {"Mo": [1.97, 2.02, 2.07, 2.14, 2.29, 2.4]}, "next_atom_beyond_those_A": 3.28, "Voronoi_volume_A3": 9.9, "Bader_charge_e": -1.28}, "over_the_lowest_form_eV": {"r²SCAN": 0.57}}, {"form": "D", "O": {"height_A": 0.01, "neighbours_A": {"Mo": [1.97, 2.02, 2.07, 2.15, 2.3, 2.37]}, "next_atom_beyond_those_A": 3.27, "Voronoi_volume_A3": 9.9, "Bader_charge_e": -1.28}, "over_the_lowest_form_eV": {"r²SCAN": 0.58}}, {"form": "E", "O": {"height_A": 0.01, "neighbours_A": {"Mo": [1.96, 2.0, 2.07, 2.14, 2.38, 2.39]}, "next_atom_beyond_those_A": 3.26, "Voronoi_volume_A3": 10.0, "Bader_charge_e": -1.27}, "over_the_lowest_form_eV": {"r²SCAN": 0.74}}, {"form": "F", "O": {"height_A": 0.05, "neighbours_A": {"Mo": [1.96, 2.0, 2.05, 2.16, 2.35, 2.43]}, "next_atom_beyond_those_A": 3.25, "Voronoi_volume_A3": 10.0, "Bader_charge_e": -1.27}, "over_the_lowest_form_eV": {"r²SCAN": 0.75}}, {"form": "G", "O": {"height_A": 1.12, "neighbours_A": {"Mo": [1.97, 1.98, 2.16, 2.25, 2.28, 2.3]}, "next_atom_beyond_those_A": 3.51, "Voronoi_volume_A3": 10.0, "Bader_charge_e": -1.28}, "over_the_lowest_form_eV": {"r²SCAN": 0.92}}], "lowest_form_over_the_lowest_state_of_O_here_eV": {"r²SCAN": 0.0, "PBEsol": 0.0, "RPBE": 0.0}, "main_hops": [{"hop": 1, "between_forms": ["A", "E"], "atoms_that_move_A": [["O", 1.63]], "O_at_the_top": {"height_A": 0.41, "neighbours_A": {"Mo": [1.96, 1.98, 2.0, 2.02]}, "next_atom_beyond_those_A": 2.72, "Voronoi_volume_A3": 10.4, "Bader_charge_e": -1.24}, "top_over_its_two_ends_eV": {"r²SCAN": [0.73, -0.01]}, "top_over_the_lowest_form_eV": {"r²SCAN": 0.73}}, {"hop": 2, "between_forms": ["B", "F"], "atoms_that_move_A": [["O", 1.61]], "O_at_the_top": {"height_A": 0.4, "neighbours_A": {"Mo": [1.98, 1.99, 2.0, 2.13]}, "next_atom_beyond_those_A": 2.52, "Voronoi_volume_A3": 10.3, "Bader_charge_e": -1.24}, "top_over_its_two_ends_eV": {"r²SCAN": [0.76, 0.02]}, "top_over_the_lowest_form_eV": {"r²SCAN": 0.77}}, {"hop": 3, "between_forms": ["C", "E"], "atoms_that_move_A": [["O", 1.14]], "O_at_the_top": {"height_A": 0.01, "neighbours_A": {"Mo": [1.96, 1.97, 1.98, 1.98]}, "next_atom_beyond_those_A": 2.87, "Voronoi_volume_A3": 10.5, "Bader_charge_e": -1.25}, "top_over_its_two_ends_eV": {"r²SCAN": [0.4, 0.23]}, "top_over_the_lowest_form_eV": {"r²SCAN": 0.96}}, {"hop": 4, "between_forms": ["F", "D"], "atoms_that_move_A": [["O", 1.14]], "O_at_the_top": {"height_A": 0.02, "neighbours_A": {"Mo": [1.96, 1.97, 1.98, 1.98]}, "next_atom_beyond_those_A": 2.86, "Voronoi_volume_A3": 10.5, "Bader_charge_e": -1.25}, "top_over_its_two_ends_eV": {"r²SCAN": [0.22, 0.39]}, "top_over_the_lowest_form_eV": {"r²SCAN": 0.97}}, {"hop": 5, "between_forms": ["G", "C"], "atoms_that_move_A": [["O", 1.6]], "O_at_the_top": {"height_A": 0.62, "neighbours_A": {"Mo": [1.96, 1.97, 1.97, 2.01]}, "next_atom_beyond_those_A": 2.78, "Voronoi_volume_A3": 10.6, "Bader_charge_e": -1.24}, "top_over_its_two_ends_eV": {"r²SCAN": [0.09, 0.44]}, "top_over_the_lowest_form_eV": {"r²SCAN": 1.01}}, {"hop": 6, "between_forms": ["G", "E"], "atoms_that_move_A": [["O", 1.62]], "O_at_the_top": {"height_A": 0.48, "neighbours_A": {"Mo": [1.95, 1.96, 1.99, 2.0]}, "next_atom_beyond_those_A": 2.77, "Voronoi_volume_A3": 10.5, "Bader_charge_e": -1.23}, "top_over_its_two_ends_eV": {"r²SCAN": [0.13, 0.32]}, "top_over_the_lowest_form_eV": {"r²SCAN": 1.05}}], "lowest_route_along_[1-12]": {"hops_in_a_repeat": 6, "repeat_A": {"[1-12]": 7.72, "[1-1-1]": 0.0}, "highest_hop": 4, "migration_barrier_eV": {"r²SCAN": 0.97, "PBEsol": 0.94, "RPBE": 0.8}}, "lowest_route_along_[1-1-1]": {"hops_in_a_repeat": 3, "repeat_A": {"[1-12]": 0.0, "[1-1-1]": 2.73}, "highest_hop": 6, "migration_barrier_eV": {"r²SCAN": 1.05, "PBEsol": 0.99, "RPBE": 0.87}}}], "result": {"in the perfect crystal": {"carried_in_r²SCAN_by": "O as an interstitial", "activation_energy_eV": {"r²SCAN": 0.02, "PBEsol": 0.07, "RPBE": 0.1}}, "along [1-12]": {"carried_in_r²SCAN_by": "O as an interstitial", "activation_energy_eV": {"r²SCAN": 0.97, "PBEsol": 0.94, "RPBE": 0.8}}, "along [1-1-1]": {"carried_in_r²SCAN_by": "O as an interstitial", "activation_energy_eV": {"r²SCAN": 1.05, "PBEsol": 0.99, "RPBE": 0.87}}, "segregation_energy_eV_negative_if_bound": {"r²SCAN": -1.49, "PBEsol": -1.41, "RPBE": -1.27}, "easiest_top_over_the_lowest_state_in_the_perfect_crystal_eV": {"r²SCAN": -0.53, "PBEsol": -0.47, "RPBE": -0.47}, "easiest_direction_less_the_perfect_crystal_eV": {"r²SCAN": 0.94, "PBEsol": 0.87, "RPBE": 0.7}, "agreement": "The methods agree on the sign. In r²SCAN, PBEsol and RPBE the activation energy is higher along the boundary. They span 0.24 eV, or 26% of the largest.", "with_the_segregation_energy_counted": {"about": "That difference plus the segregation energy is the change in the activation energy of the flux of O, while it's dilute and in equilibrium with the perfect crystal. A strongly bound one soon fills its sites, and then gains less.", "easiest_direction_less_the_perfect_crystal_eV": {"r²SCAN": -0.55, "PBEsol": -0.54, "RPBE": -0.57}, "agreement": "The methods agree on the sign. In r²SCAN, PBEsol and RPBE that flux has a lower activation energy along the boundary. They span 0.03 eV, or 5% of the largest."}, "log10_rates": {"about": "The common logarithm of (kT/h) exp(−E/kT), per second, with that activation energy as E. The prefactor is assumed, and entropies and correlation are left out, so it may be off by a few powers of ten.", "at_100_C": {"easiest direction": {"r²SCAN": -0.2, "PBEsol": 0.2, "RPBE": 2.1, "spread": 2.3}, "perfect crystal": {"r²SCAN": 12.6, "PBEsol": 11.9, "RPBE": 11.5, "spread": 1.1}}, "at_400_C": {"easiest direction": {"r²SCAN": 5.9, "PBEsol": 6.1, "RPBE": 7.2, "spread": 1.3}, "perfect crystal": {"r²SCAN": 13.0, "PBEsol": 12.6, "RPBE": 12.4, "spread": 0.6}}}}, "structures": {"of": "O as an interstitial, at the boundary, relaxed in r²SCAN", "cell_A": [[7.7178, 5.4573, 0.0], [-7.7178, 5.4573, 0.0], [-1.2939, -1.0299, 29.1011]], "boundary_at_z_A": 14.55, "symbols": "Mo Mo Mo Mo Mo Mo Mo Mo Mo Mo Mo Mo Mo Mo Mo Mo Mo Mo Mo Mo Mo Mo Mo Mo Mo Mo Mo Mo Mo Mo Mo Mo Mo Mo Mo Mo Mo Mo Mo Mo Mo Mo Mo Mo Mo Mo Mo Mo Mo Mo Mo Mo Mo Mo Mo Mo Mo Mo Mo Mo Mo Mo Mo Mo Mo Mo Mo Mo Mo Mo Mo Mo Mo Mo Mo Mo Mo Mo Mo Mo Mo Mo Mo Mo Mo Mo Mo Mo Mo Mo Mo Mo Mo Mo Mo Mo Mo Mo Mo Mo Mo Mo Mo Mo Mo Mo Mo Mo Mo Mo Mo Mo Mo Mo Mo Mo Mo Mo Mo Mo Mo Mo Mo Mo Mo Mo Mo Mo Mo Mo Mo Mo Mo Mo Mo Mo Mo Mo Mo Mo Mo Mo Mo Mo Mo Mo Mo Mo Mo Mo Mo Mo Mo Mo Mo Mo O", "lowest_form_A": [[3.86, 1.38, 0.01], [6.44, 2.28, 0.08], [1.28, 0.44, 0.08], [3.84, 1.32, 26.81], [1.29, -0.52, 26.82], [6.42, 0.38, 26.88], [3.86, 4.11, 0.01], [6.44, 5.01, 0.08], [1.28, 3.16, 0.08], [3.84, 4.05, 26.81], [1.29, 2.2, 26.82], [6.42, 3.11, 26.88], [3.86, 6.83, 0.01], [6.44, 7.74, 0.08], [1.28, 5.89, 0.08], [3.84, 6.77, 26.81], [1.29, 4.93, 26.82], [6.42, 5.84, 26.88], [3.86, 9.56, 0.01], [6.44, 10.47, 0.08], [1.28, 8.62, 0.08], [3.84, 9.5, 26.81], [1.29, 7.66, 26.82], [6.42, 8.56, 26.88], [5.14, 0.45, 2.27], [2.57, 2.27, 2.27], [-0.0, 1.36, 2.28], [3.85, 1.36, 4.49], [1.28, 0.45, 4.49], [6.42, 2.27, 4.49], [5.13, 0.45, 6.72], [-0.01, 1.36, 6.72], [2.56, 2.27, 6.72], [1.27, 0.44, 8.94], [6.4, 2.26, 8.94], [3.84, 1.36, 8.95], [-0.02, 1.36, 11.16], [2.55, 2.27, 11.16], [5.12, 0.45, 11.18], [6.42, -0.44, 13.38], [1.19, 0.3, 13.27], [3.86, 1.36, 13.45], [-0.01, 1.34, 15.68], [5.15, -0.51, 15.76], [2.66, 0.26, 15.84], [6.44, 0.41, 17.96], [1.3, -0.5, 17.96], [3.87, 1.32, 17.96], [0.01, 1.31, 20.17], [2.58, 0.4, 20.18], [5.16, -0.5, 20.18], [1.29, -0.51, 22.4], [3.86, 1.31, 22.4], [6.44, 0.4, 22.41], [2.57, 0.4, 24.61], [-0.0, 1.31, 24.62], [5.15, -0.52, 24.62], [5.14, 3.18, 2.27], [2.57, 5.0, 2.27], [-0.0, 4.09, 2.28], [3.85, 4.09, 4.49], [1.28, 3.18, 4.49], [6.42, 5.0, 4.49], [5.13, 3.18, 6.72], [-0.01, 4.09, 6.72], [2.56, 5.0, 6.72], [1.27, 3.18, 8.94], [6.41, 5.0, 8.94], [3.84, 4.08, 8.95], [-0.03, 4.1, 11.15], [2.56, 5.01, 11.17], [5.12, 3.17, 11.17], [6.42, 2.28, 13.37], [1.25, 3.25, 13.33], [3.87, 4.12, 13.43], [-0.01, 4.1, 15.69], [5.15, 2.24, 15.76], [2.61, 3.22, 15.8], [6.45, 3.14, 17.95], [1.3, 2.23, 17.97], [3.88, 4.06, 17.98], [0.01, 4.04, 20.17], [2.58, 3.13, 20.18], [5.16, 2.23, 20.18], [1.29, 2.22, 22.4], [3.87, 4.04, 22.4], [6.44, 3.12, 22.41], [2.57, 3.13, 24.61], [-0.0, 4.04, 24.62], [5.15, 2.21, 24.62], [5.14, 5.91, 2.27], [2.57, 7.73, 2.27], [-0.0, 6.82, 2.28], [3.85, 6.82, 4.49], [1.28, 5.9, 4.49], [6.42, 7.73, 4.49], [5.13, 5.9, 6.72], [-0.01, 6.82, 6.72], [2.56, 7.72, 6.72], [1.27, 5.9, 8.94], [6.41, 7.73, 8.94], [3.84, 6.82, 8.95], [-0.02, 6.81, 11.16], [2.56, 7.72, 11.17], [5.12, 5.9, 11.16], [6.42, 4.99, 13.36], [1.26, 5.9, 13.38], [3.86, 6.81, 13.45], [-0.0, 6.79, 15.68], [5.16, 4.98, 15.75], [2.59, 5.86, 15.75], [6.45, 5.87, 17.94], [1.29, 4.97, 17.96], [3.87, 6.77, 17.97], [0.01, 6.77, 20.18], [2.58, 5.86, 20.18], [5.16, 4.96, 20.18], [1.29, 4.94, 22.4], [3.86, 6.77, 22.4], [6.44, 5.85, 22.41], [2.57, 5.86, 24.61], [-0.0, 6.76, 24.62], [5.15, 4.94, 24.62], [5.14, 8.64, 2.27], [2.57, 10.46, 2.27], [-0.0, 9.55, 2.28], [3.85, 9.55, 4.48], [1.28, 8.63, 4.49], [6.42, 10.46, 4.49], [5.13, 8.63, 6.72], [-0.02, 9.54, 6.72], [2.56, 10.45, 6.72], [1.27, 8.63, 8.94], [6.41, 10.46, 8.94], [3.84, 9.54, 8.95], [-0.04, 9.52, 11.13], [2.55, 10.45, 11.16], [5.12, 8.64, 11.17], [6.42, 7.75, 13.37], [1.27, 8.6, 13.37], [3.85, 9.53, 13.44], [0.01, 9.51, 15.68], [5.15, 7.69, 15.75], [2.58, 8.56, 15.76], [6.45, 8.59, 17.96], [1.3, 7.68, 17.96], [3.89, 9.48, 18.0], [0.01, 9.5, 20.17], [2.58, 8.58, 20.18], [5.17, 7.67, 20.18], [1.29, 7.67, 22.4], [3.87, 9.5, 22.4], [6.44, 8.59, 22.41], [2.57, 8.58, 24.61], [-0.0, 9.49, 24.62], [5.15, 7.67, 24.62], [1.92, 1.66, 14.57]], "top_of_the_easiest_route_A": [[3.86, 1.38, 0.01], [6.44, 2.28, 0.08], [1.28, 0.44, 0.08], [3.84, 1.32, 26.81], [1.29, -0.52, 26.82], [6.42, 0.38, 26.88], [3.86, 4.11, 0.01], [6.44, 5.01, 0.08], [1.28, 3.16, 0.08], [3.84, 4.05, 26.81], [1.29, 2.2, 26.82], [6.42, 3.11, 26.88], [3.86, 6.83, 0.01], [6.44, 7.74, 0.08], [1.28, 5.89, 0.08], [3.84, 6.77, 26.81], [1.29, 4.93, 26.82], [6.42, 5.84, 26.88], [3.86, 9.56, 0.01], [6.44, 10.47, 0.08], [1.28, 8.62, 0.08], [3.84, 9.5, 26.81], [1.29, 7.66, 26.82], [6.42, 8.56, 26.88], [5.14, 0.45, 2.27], [2.58, 2.27, 2.27], [0.0, 1.36, 2.28], [3.86, 1.36, 4.48], [1.29, 0.44, 4.49], [6.43, 2.27, 4.49], [5.14, 0.44, 6.71], [-0.0, 1.35, 6.71], [2.57, 2.26, 6.71], [1.29, 0.44, 8.94], [6.43, 2.26, 8.94], [3.85, 1.35, 8.94], [-0.01, 1.34, 11.15], [2.58, 2.25, 11.17], [5.13, 0.43, 11.15], [6.34, -0.59, 13.23], [1.28, 0.42, 13.37], [3.88, 1.34, 13.45], [-0.01, 1.3, 15.69], [5.11, -0.48, 15.77], [2.59, 0.4, 15.75], [6.43, 0.41, 17.97], [1.29, -0.49, 17.96], [3.87, 1.32, 17.98], [-0.0, 1.32, 20.18], [2.58, 0.4, 20.19], [5.15, -0.5, 20.18], [1.28, -0.51, 22.41], [3.86, 1.31, 22.41], [6.43, 0.4, 22.42], [2.57, 0.4, 24.61], [-0.01, 1.31, 24.62], [5.14, -0.52, 24.63], [5.14, 3.18, 2.26], [2.57, 5.0, 2.27], [0.0, 4.09, 2.28], [3.86, 4.08, 4.48], [1.29, 3.17, 4.49], [6.43, 5.0, 4.49], [5.14, 3.17, 6.71], [0.0, 4.08, 6.71], [2.57, 4.99, 6.71], [1.28, 3.16, 8.93], [6.43, 4.99, 8.94], [3.86, 4.07, 8.94], [0.0, 4.07, 11.14], [2.58, 4.98, 11.15], [5.14, 3.16, 11.17], [6.41, 2.33, 13.36], [1.3, 3.09, 13.36], [3.84, 4.07, 13.45], [0.03, 3.9, 15.8], [5.13, 2.27, 15.77], [2.58, 3.11, 15.77], [6.42, 3.16, 17.99], [1.3, 2.21, 17.99], [3.86, 4.05, 17.98], [0.0, 4.04, 20.18], [2.57, 3.13, 20.19], [5.15, 2.23, 20.19], [1.28, 2.22, 22.41], [3.86, 4.04, 22.41], [6.43, 3.13, 22.42], [2.57, 3.13, 24.61], [-0.0, 4.04, 24.63], [5.14, 2.21, 24.62], [5.14, 5.9, 2.26], [2.58, 7.73, 2.26], [-0.0, 6.81, 2.28], [3.86, 6.81, 4.48], [1.29, 5.9, 4.49], [6.43, 7.72, 4.49], [5.14, 5.9, 6.71], [-0.0, 6.81, 6.71], [2.58, 7.72, 6.71], [1.29, 5.89, 8.93], [6.43, 7.71, 8.93], [3.85, 6.79, 8.93], [-0.01, 6.8, 11.15], [2.59, 7.73, 11.14], [5.14, 5.88, 11.16], [6.44, 4.99, 13.37], [1.36, 5.98, 13.28], [3.88, 6.8, 13.43], [-0.01, 6.96, 15.82], [5.13, 4.97, 15.75], [2.62, 5.86, 15.78], [6.44, 5.86, 17.96], [1.29, 4.96, 17.97], [3.87, 6.78, 17.96], [-0.0, 6.78, 20.18], [2.57, 5.86, 20.18], [5.14, 4.96, 20.19], [1.28, 4.95, 22.41], [3.86, 6.77, 22.41], [6.43, 5.86, 22.42], [2.57, 5.86, 24.61], [-0.01, 6.77, 24.63], [5.14, 4.94, 24.62], [5.14, 8.63, 2.26], [2.58, 10.46, 2.26], [0.0, 9.54, 2.28], [3.86, 9.54, 4.48], [1.29, 8.63, 4.49], [6.43, 10.45, 4.49], [5.14, 8.63, 6.71], [-0.0, 9.54, 6.71], [2.57, 10.44, 6.71], [1.28, 8.62, 8.94], [6.43, 10.44, 8.93], [3.86, 9.54, 8.93], [0.0, 9.54, 11.15], [2.57, 10.45, 11.16], [5.12, 8.59, 11.13], [6.44, 7.7, 13.37], [1.27, 8.62, 13.37], [3.83, 9.52, 13.43], [0.01, 9.55, 15.7], [5.13, 7.7, 15.74], [2.59, 8.59, 15.75], [6.44, 8.59, 17.96], [1.29, 7.7, 17.97], [3.87, 9.51, 17.96], [0.0, 9.5, 20.18], [2.58, 8.59, 20.19], [5.15, 7.68, 20.19], [1.28, 7.67, 22.41], [3.86, 9.5, 22.41], [6.43, 8.59, 22.41], [2.57, 8.59, 24.61], [-0.0, 9.49, 24.62], [5.14, 7.67, 24.62], [7.67, -0.01, 14.57]]}, "notes_on_the_results": {"doubts": ["For O as an interstitial, in the perfect crystal: its path is nearly flat, and in r²SCAN, PBEsol and RPBE the point that the search took for its top lies under its lowest form, so the energies count from that point, and the barrier is the size of their difference."]}, "run_times": ["search for forms and paths on the learned potential PET-MAD, 15 runs (128 to 157 atoms): 3 to 1,081 s each on 8 vCPUs (AMD EPYC, Intel Xeon).", "search for forms and paths on the learned potential PET-MAD (157 atoms): 3,915 s on 16 vCPUs (AMD EPYC).", "r²SCAN relaxations of forms, paths and saddles in the DFT code, 26 runs (156 to 157 atoms): 256 to 3,047 s each on 16 vCPUs (AMD EPYC, Intel Xeon).", "r²SCAN single point, with a search for lower electronic states, in the DFT code, 18 runs (128 to 157 atoms): 33 to 99 s each on one H100.", "PBEsol stresses of the perfect crystal, for its lattice, in the DFT code (1 atoms): 5 s on 16 vCPUs (AMD EPYC).", "PBEsol single point, with a search for lower electronic states, in the DFT code, 10 runs (129 to 157 atoms): 32 to 43 s each on one H100.", "RPBE stresses of the perfect crystal, for its lattice, in the DFT code (1 atoms): 4 s on 16 vCPUs (AMD EPYC).", "RPBE single point, with a search for lower electronic states, in the DFT code, 9 runs (129 to 157 atoms): 20 to 48 s each on one H100.", "r²SCAN single point, with a search for lower electronic states, in the DFT code, 2 runs (128 to 156 atoms): 411 to 2,413 s each on 16 vCPUs (Intel Xeon).", "PBEsol single point, with a search for lower electronic states, in the DFT code, 3 runs (128 to 156 atoms): 219 to 1,185 s each on 16 vCPUs (AMD EPYC, Intel Xeon).", "RPBE single point, with a search for lower electronic states, in the DFT code, 4 runs (128 to 156 atoms): 174 to 1,299 s each on 16 vCPUs (AMD EPYC, Intel Xeon).", "r²SCAN relaxations of forms, paths and saddles in the DFT code, 4 runs (128 to 129 atoms): 801 to 2,592 s each on 8 vCPUs (AMD EPYC 9755, Intel Xeon)."]}